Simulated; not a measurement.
{"material": "P4/nmm SnO(001) on F-43m InP(100)", "family": "junctions of semiconductors and insulators", "design": {"substrate": "InP", "film": "SnO", "fit": 1}, "method": "One abrupt interface between two stoichiometric slabs in vacuum, at 0 K, with the film strained to the substrate. Indices are on the axes of each space group's standard setting. Each crystal was relaxed beforehand in r²SCAN+rVV10 in VASP. The learned potential PET-MAD ranked its faces and endings, and with D3 chose the arrangement, and but for magnetic metals and some other magnets set the film's thinning and inner displacements and each slab's far face, which DFT holds as they are. r²SCAN+rVV10 in our DFT code (PAW, 480 eV, dipole correction) relaxed up to 6 Å on each side of the interface, and the same atoms of each slab alone, for up to three pairs of endings. The values are those of the pair with the highest work of separation less the cost of its two cuts, which is the potential's. That pair's bare substrate is then looked up in a table, made once beforehand, of the slabs that this library's calculations relaxed for the same cut of that face. The lowest in the same cell and on the same k-mesh is taken, unless one on another mesh, or in a smaller cell that tiles this one, is clearly lower. Any with more paired anions is passed over. The table's slab is run as it stands, in this cell and on this k-mesh, and here it's 0.33 J/m² lower than the search's own. So the work of separation, the substrate's bare levels and the dipole are that slab's. The bare film is the search's own, and may not be its lowest. The film is then joined to that slab again, as it is wherever under 0.5 J/m² of work is left. On that build the new cell ends 0.11 J/m² above the first, so the first is reported, with none of its values from that build. The field that carries the joined cell's band edges to the interface is still fitted with the search's own slab. Band edges are those of the unstrained bulk crystals in HSE06, plus any spin–orbit shift, lined up by the atoms' potentials in each slab's middle, and followed to the interface along any field there. The spin–orbit shifts of SnO are HSE06's own, on that build. They're how far the whole zone's edges move, against the mean potential, when the coupling is turned on. The spin–orbit shifts of InP are from r²SCAN in VASP.", "check_against_measurements": {"summary": "The valence offsets were compared with published measurements on 103 pairs, whatever face was measured, and the conduction offsets on 40, many of them derived from measured gaps. They were 0.91 and 0.93 eV off (root mean square). Half of the valence offsets were within 0.38 eV, but 19 missed by over 1 eV, and the worst by 3.9 eV. Sorted afterwards, those with a face that is said to be made neutral by a partly filled plane, or with a warning of a field, did no better than predicting no change, and those with a gap of over 6 eV were about 1.2 eV off. The work and the dipole are unchecked. About a fifth of the library was added after this comparison: most of its magnets, ordered alloys and semimetals, every crystal of over 24 atoms, and those with Pr, Nd or a noble gas.", "properties": {"valence offset": {"bar": "missed, with a mean error in a change of 0.92 eV, against a bar of 0.35 and 1.76 for predicting no change", "least_change_taken_as_resolved": "0.95 eV"}, "conduction offset": {"bar": "missed, with a mean error in a change of 0.70 eV, against a bar of 0.35 and 1.42 for predicting no change", "least_change_taken_as_resolved": "0.95 eV"}}}, "known_limit": "Our DFT code often warns that a k-mesh, which is shifted off Γ, lacks the crystal's symmetry. For 107 bulk crystals with that warning, the HSE06 gaps were within 0.1 eV of VASP's. Its effect on the slabs is untested.", "warnings": ["Nothing tests how far the two crystals would react in time, or whether this interface could be grown. Other faces, endings or oxygen contents can give very different values."], "caution": "Some of these results are doubtful; see the notes after them.", "substrate": {"formula": "InP", "space_group": "F-43m", "lattice_lengths_A": [5.886, 5.886, 5.886], "face": "(100)", "cells_in_the_ending": 2, "outer_planes_before_relaxing": "P, In₂ at 1.5 Å, P₂ at 2.9 Å", "on_the_relaxed_bare_face": "each element's outermost atom lies at a depth of 0.0 Å for P and 1.0 Å for In", "hse06_gap_eV": 1.38, "r2scan_rvv10_gap_without_spin_orbit_coupling_eV": 1.06, "spin_orbit_coupling_included": true, "bare_ionisation_energy_eV": 5.82, "bare_electron_affinity_eV": 4.43}, "film": {"formula": "SnO", "space_group": "P4/nmm", "lattice_lengths_A": [3.797, 3.797, 4.771], "face": "(001)", "cells_in_the_ending": 1, "outer_planes_before_relaxing": "Sn, O₂ at 1.2 Å, Sn at 2.3 Å", "on_the_relaxed_bare_face": "each element's outermost atom lies at a depth of 0.0 Å for Sn and 1.2 Å for O", "note": "The lattice lengths are the unstrained crystal's, and the bare levels the strained film's.", "hse06_gap_eV": 0.24, "r2scan_rvv10_gap_without_spin_orbit_coupling_eV": -0.01, "spin_orbit_coupling_included": true, "bare_ionisation_energy_eV": 4.38, "bare_electron_affinity_eV": 4.14}, "fit": "5 cells of SnO(001) on 4 of InP(100), with [2-10] along [01-1], in 69.3 Å² and 164 atoms; the film is strained by −2.0% and −2.0% in the plane and +1.6% along its normal", "values": {"valence_offset_eV": null, "conduction_offset_eV": null, "work_of_separation_J_per_m2": null, "shortest_distance_across_A": 2.39, "interface_dipole_eV": -0.72, "alignment": null}, "standard_errors": {}, "definitions": {"valence_offset_eV": "The film's valence edge less the substrate's.", "conduction_offset_eV": "The film's conduction edge less the substrate's.", "work_of_separation_J_per_m2": "The energy to part the interface into two relaxed slabs, with the film still strained.", "shortest_distance_across_A": "The shortest distance between an atom of the substrate and one of the film.", "interface_dipole_eV": "How far joining raises the film's levels against the substrate's, from where a common vacuum level puts them."}, "search": ["InP(100) is made neutral by a partly filled outer plane, and ends, before relaxing and in 2 cells of its face, in P, In₂ at 1.5 Å, P₂ at 2.9 Å", "SnO ends, before relaxing and in one cell of its face, in Sn, O₂ at 1.2 Å, Sn at 2.3 Å"], "other_endings": null, "bonding": "shortest distance across 2.39 Å (Sn–P, the film's atom first); contacts within 1.17 times their covalent radii and 0.7 Å of both atoms' shortest: Sn–P 1.4 per nm² at 2.39 Å, Sn–In 2.9 per nm² at 3.23–3.24 Å", "structure": {"cell_A": [[0.0, 8.324, 0.0], [-8.324, 0.0, 0.0], [0.0, 0.0, 60.48]], "symbols": "P In In P P In In P P In In P P In In P P In In P P In In P P In In P P In In P P In In P P In In P P In In P P In In P P In In P P In In P P In In P P In In P Sn O O Sn Sn O O Sn Sn O O Sn Sn O O Sn Sn O O Sn Sn O O Sn Sn O O Sn Sn O O Sn Sn O O Sn Sn O O Sn Sn O O Sn Sn O O Sn Sn O O Sn Sn O O Sn Sn O O Sn Sn O O Sn Sn O O Sn Sn O O Sn Sn O O Sn Sn O O Sn Sn O O Sn Sn O O Sn Sn O O Sn Sn O O Sn Sn O O Sn", "substrate_atoms": 64, "positions_from_the_learned_potential_A": [[-8.32, 6.19, 6.56], [-5.77, 2.09, 8.38], [-2.56, 2.09, 8.39], [-2.09, 4.17, 9.8], [-6.24, 4.17, 9.79], [-0.0, 0.02, 11.29], [-0.0, 4.14, 11.29], [-0.0, 6.24, 12.76], [0.0, 2.08, 12.76], [-6.24, 2.08, 14.23], [-2.08, 2.08, 14.23], [-2.08, 4.16, 15.7], [-6.24, 4.16, 15.7], [-0.0, 0.0, 17.17], [0.0, 4.16, 17.17], [-0.0, 6.24, 18.64], [0.0, 2.08, 18.64], [-6.24, 2.08, 20.11], [-2.08, 2.08, 20.11], [-2.08, 4.16, 21.58], [-6.24, 4.16, 21.58], [-0.0, 0.0, 23.06], [0.0, 4.16, 23.06], [0.0, 6.24, 24.53], [0.0, 2.08, 24.53], [-6.24, 2.09, 25.96], [-6.23, 6.23, 26.01], [-2.04, 4.17, 27.52], [-6.07, 4.13, 27.47], [-0.09, 0.33, 28.64], [-8.18, 3.87, 28.75], [-0.02, 2.04, 30.41], [-4.16, 2.03, 6.56], [-1.61, 6.25, 8.38], [-6.72, 6.25, 8.39], [-6.25, 0.01, 9.8], [-2.08, 0.0, 9.79], [-4.17, 4.19, 11.29], [-4.16, 8.3, 11.29], [-4.16, 2.08, 12.76], [-4.16, 6.24, 12.76], [-2.08, 6.24, 14.23], [-6.24, 6.24, 14.23], [-6.24, 0.0, 15.7], [-2.08, 0.0, 15.7], [-4.16, 4.16, 17.17], [-4.16, 0.0, 17.17], [-4.16, 2.08, 18.64], [-4.16, 6.24, 18.64], [-2.08, 6.24, 20.11], [-6.24, 6.24, 20.11], [-6.24, 0.0, 21.58], [-2.08, 0.0, 21.58], [-4.16, 4.16, 23.06], [-4.16, 0.0, 23.06], [-4.16, 2.08, 24.53], [-4.16, 6.24, 24.53], [-2.1, 6.24, 26.01], [-2.09, 2.08, 26.0], [-6.24, 0.02, 27.45], [-2.25, 8.31, 27.49], [-4.02, 3.86, 29.15], [-4.29, 0.37, 29.13], [-4.8, 6.24, 29.98], [-3.35, 0.39, 53.92], [-5.02, 7.88, 52.73], [-2.52, 7.05, 52.73], [-4.19, 6.22, 51.55], [-3.35, 0.38, 48.95], [-5.02, 7.88, 47.78], [-2.52, 7.04, 47.78], [-4.19, 6.21, 46.6], [-3.35, 0.38, 44.1], [-5.02, 7.88, 42.93], [-2.52, 7.04, 42.93], [-4.19, 6.21, 41.75], [-3.35, 0.38, 39.26], [-5.02, 7.88, 38.08], [-2.52, 7.04, 38.08], [-4.19, 6.21, 36.9], [-3.34, 0.51, 34.27], [-5.02, 7.91, 33.21], [-2.52, 7.04, 33.2], [-4.2, 6.24, 32.28], [-0.02, 2.05, 53.92], [-1.69, 1.22, 52.73], [-7.52, 0.39, 52.73], [-0.86, 7.88, 51.55], [-0.02, 2.05, 48.95], [-1.69, 1.22, 47.78], [-7.52, 0.38, 47.78], [-0.86, 7.88, 46.6], [-0.02, 2.05, 44.1], [-1.69, 1.22, 42.93], [-7.52, 0.38, 42.93], [-0.86, 7.88, 41.75], [-0.02, 2.05, 39.26], [-1.69, 1.22, 38.08], [-7.52, 0.38, 38.08], [-0.86, 7.88, 36.9], [-0.02, 2.06, 34.12], [-1.71, 1.19, 32.95], [-7.51, 0.35, 33.0], [-0.86, 7.78, 31.9], [-1.69, 5.38, 53.92], [-3.36, 4.55, 52.73], [-0.86, 3.72, 52.73], [-2.52, 2.89, 51.55], [-1.69, 5.38, 48.95], [-3.35, 4.55, 47.78], [-0.86, 3.71, 47.78], [-2.52, 2.88, 46.6], [-1.69, 5.38, 44.1], [-3.35, 4.55, 42.93], [-0.86, 3.71, 42.93], [-2.52, 2.88, 41.75], [-1.69, 5.38, 39.26], [-3.35, 4.55, 38.08], [-0.86, 3.71, 38.08], [-2.52, 2.88, 36.9], [-1.66, 5.3, 34.33], [-3.37, 4.55, 33.12], [-0.88, 3.74, 33.01], [-2.48, 2.86, 31.76], [-6.68, 7.05, 53.92], [-0.03, 6.22, 52.73], [-5.85, 5.38, 52.73], [-7.52, 4.55, 51.55], [-6.68, 7.04, 48.95], [-0.03, 6.21, 47.78], [-5.85, 5.38, 47.78], [-7.52, 4.55, 46.6], [-6.68, 7.04, 44.1], [-0.03, 6.21, 42.93], [-5.85, 5.38, 42.93], [-7.52, 4.55, 41.75], [-6.68, 7.04, 39.26], [-0.03, 6.21, 38.08], [-5.85, 5.38, 38.08], [-7.52, 4.55, 36.9], [-6.73, 7.12, 34.36], [-0.03, 6.21, 33.23], [-5.87, 5.41, 33.23], [-7.5, 4.67, 31.9], [-5.02, 3.72, 53.92], [-6.68, 2.89, 52.73], [-4.19, 2.06, 52.73], [-5.85, 1.22, 51.55], [-5.02, 3.71, 48.95], [-6.68, 2.88, 47.78], [-4.19, 2.05, 47.78], [-5.85, 1.22, 46.6], [-5.02, 3.71, 44.1], [-6.68, 2.88, 42.93], [-4.19, 2.05, 42.93], [-5.85, 1.22, 41.75], [-5.02, 3.71, 39.26], [-6.68, 2.88, 38.08], [-4.19, 2.05, 38.08], [-5.85, 1.22, 36.9], [-5.03, 3.62, 34.25], [-6.66, 2.92, 32.96], [-4.17, 2.06, 32.98], [-5.89, 1.24, 31.76]], "relaxed_positions_A": [[-8.32, 6.19, 6.56], [-5.77, 2.09, 8.38], [-2.56, 2.09, 8.39], [-2.09, 4.17, 9.8], [-6.24, 4.17, 9.79], [-0.0, 0.02, 11.29], [-0.0, 4.14, 11.29], [0.0, 6.24, 12.76], [0.0, 2.08, 12.76], [-6.24, 2.08, 14.23], [-2.08, 2.08, 14.23], [-2.08, 4.16, 15.7], [-6.24, 4.16, 15.7], [0.0, 0.0, 17.17], [0.0, 4.16, 17.17], [0.0, 6.24, 18.64], [0.0, 2.08, 18.64], [-6.24, 2.08, 20.11], [-2.08, 2.08, 20.11], [-2.08, 4.16, 21.58], [-6.24, 4.16, 21.58], [0.0, 0.0, 23.06], [0.0, 4.16, 23.06], [0.0, 6.24, 24.53], [0.0, 2.08, 24.53], [-6.25, 2.08, 25.98], [-6.23, 6.25, 26.0], [-2.08, 4.17, 27.53], [-6.07, 4.16, 27.45], [-0.08, 0.29, 28.65], [-8.19, 3.85, 28.71], [0.01, 2.04, 30.39], [-4.16, 2.03, 6.56], [-1.61, 6.25, 8.38], [-6.72, 6.25, 8.39], [-6.25, 0.01, 9.8], [-2.08, 0.0, 9.79], [-4.17, 4.19, 11.29], [-4.16, 8.3, 11.29], [-4.16, 2.08, 12.76], [-4.16, 6.24, 12.76], [-2.08, 6.24, 14.23], [-6.24, 6.24, 14.23], [-6.24, 0.0, 15.7], [-2.08, 0.0, 15.7], [-4.16, 4.16, 17.17], [-4.16, 0.0, 17.17], [-4.16, 2.08, 18.64], [-4.16, 6.24, 18.64], [-2.08, 6.24, 20.11], [-6.24, 6.24, 20.11], [-6.24, 0.0, 21.58], [-2.08, 0.0, 21.58], [-4.16, 4.16, 23.06], [-4.16, 0.0, 23.06], [-4.16, 2.08, 24.53], [-4.16, 6.24, 24.53], [-2.09, 6.23, 26.01], [-2.08, 2.08, 26.01], [-6.2, 0.01, 27.47], [-2.25, 8.3, 27.48], [-4.06, 3.75, 29.17], [-4.25, 0.49, 29.16], [-4.73, 6.24, 29.99], [-3.36, 0.4, 53.91], [-5.02, 7.89, 52.72], [-2.53, 7.06, 52.72], [-4.19, 6.23, 51.54], [-3.36, 0.39, 48.94], [-5.02, 7.89, 47.76], [-2.53, 7.05, 47.76], [-4.19, 6.22, 46.59], [-3.36, 0.39, 44.09], [-5.02, 7.89, 42.92], [-2.53, 7.05, 42.91], [-4.19, 6.22, 41.74], [-3.36, 0.39, 39.24], [-5.02, 7.89, 38.07], [-2.53, 7.05, 38.07], [-4.19, 6.22, 36.89], [-3.32, 0.51, 34.32], [-5.0, 7.86, 33.33], [-2.51, 7.06, 33.24], [-4.21, 6.23, 32.32], [-0.03, 2.07, 53.91], [-1.69, 1.23, 52.72], [-7.52, 0.4, 52.72], [-0.86, 7.89, 51.54], [-0.03, 2.06, 48.94], [-1.69, 1.23, 47.76], [-7.52, 0.39, 47.76], [-0.86, 7.89, 46.59], [-0.03, 2.06, 44.09], [-1.69, 1.23, 42.92], [-7.52, 0.39, 42.91], [-0.86, 7.89, 41.74], [-0.03, 2.06, 39.24], [-1.69, 1.23, 38.07], [-7.52, 0.39, 38.07], [-0.86, 7.89, 36.89], [-0.02, 2.05, 34.2], [-1.68, 1.21, 33.01], [-7.51, 0.34, 33.09], [-0.86, 7.79, 31.96], [-1.69, 5.39, 53.91], [-3.36, 4.56, 52.72], [-0.86, 3.73, 52.72], [-2.53, 2.9, 51.54], [-1.69, 5.39, 48.94], [-3.36, 4.56, 47.76], [-0.86, 3.72, 47.76], [-2.53, 2.89, 46.59], [-1.69, 5.39, 44.09], [-3.36, 4.56, 42.92], [-0.86, 3.72, 42.91], [-2.53, 2.89, 41.74], [-1.69, 5.39, 39.24], [-3.36, 4.56, 38.07], [-0.86, 3.72, 38.07], [-2.53, 2.89, 36.89], [-1.67, 5.35, 34.43], [-3.39, 4.6, 33.28], [-0.87, 3.76, 33.15], [-2.46, 2.93, 31.86], [-6.69, 7.06, 53.91], [-0.03, 6.23, 52.72], [-5.86, 5.4, 52.72], [-7.52, 4.56, 51.54], [-6.69, 7.05, 48.94], [-0.03, 6.22, 47.76], [-5.86, 5.39, 47.76], [-7.52, 4.56, 46.59], [-6.69, 7.05, 44.09], [-0.03, 6.22, 42.92], [-5.86, 5.39, 42.91], [-7.52, 4.56, 41.74], [-6.69, 7.05, 39.24], [-0.03, 6.22, 38.07], [-5.86, 5.39, 38.07], [-7.52, 4.56, 36.89], [-6.73, 7.09, 34.44], [-0.04, 6.22, 33.31], [-5.89, 5.38, 33.29], [-7.52, 4.66, 31.98], [-5.02, 3.73, 53.91], [-6.69, 2.9, 52.72], [-4.19, 2.07, 52.72], [-5.86, 1.23, 51.54], [-5.02, 3.72, 48.94], [-6.69, 2.89, 47.76], [-4.19, 2.06, 47.76], [-5.86, 1.23, 46.59], [-5.02, 3.72, 44.09], [-6.69, 2.89, 42.92], [-4.19, 2.06, 42.91], [-5.86, 1.23, 41.74], [-5.02, 3.72, 39.24], [-6.69, 2.89, 38.07], [-4.19, 2.06, 38.07], [-5.86, 1.23, 36.89], [-5.05, 3.61, 34.32], [-6.67, 2.9, 33.02], [-4.17, 2.07, 33.06], [-5.91, 1.18, 31.84]], "largest_force_eV_per_A": 0.068}, "notes_on_the_results": {"warnings": ["Alone, the slab of InP has states deep in its gap, as a face that isn't fully reconstructed does. Its bare levels, the dipole and the work may therefore be far from a real surface's, and so may the line-up where the crystals hardly bond.", "r²SCAN all but closes SnO's gap, so its edges are less sure.", "Alone, the slab of InP has rearranged, moving an atom of P by 4.3 Å. Its bare levels are that slab's, and the work is measured against it.", "The comparison with measurements had each search's own bare slabs and joined cell, so it doesn't test a work that is found this way.", "The comparison with measurements had no search of the whole zone, and took every spin–orbit shift from r²SCAN, so it doesn't test how the edges of SnO are found here."], "why_null": "Values of work_of_separation_J_per_m2, other_endings, valence_offset_eV, conduction_offset_eV and alignment that aren't known to be sound are left out."}, "run_times": ["structure search with the learned potential PET-MAD and D3 (164 atoms): 294 s on 16 vCPUs (AMD EPYC).", "r²SCAN+rVV10 potentials and edges of a bulk crystal in our DFT code, 2 runs (2 to 4 atoms): 7 to 13 s each on 16 vCPUs (Intel Xeon).", "HSE06 band edges of a bulk crystal in our DFT code, 2 runs (2 to 4 atoms): 8 to 19 s each on 16 vCPUs (AMD EPYC, Intel Xeon).", "r²SCAN+rVV10 relaxation of a slab in our DFT code, 5 runs (64 to 164 atoms): 34 to 389 s each on 16 vCPUs (AMD EPYC).", "r²SCAN+rVV10 single point of a slab in our DFT code, 2 runs (164 atoms): 221 to 499 s each on 60 vCPUs (AMD EPYC).", "r²SCAN+rVV10 single point of a slab in our DFT code, 3 runs (64 to 100 atoms): 45 to 154 s each on 16 vCPUs (AMD EPYC).", "r²SCAN+rVV10 single point of the table's slab in our DFT code (64 atoms): 64 s on 16 vCPUs (AMD EPYC).", "r²SCAN+rVV10 single point of a slab in our DFT code, 2 runs (164 atoms): 147 to 262 s each on 32 vCPUs (AMD EPYC).", "r²SCAN+rVV10 single point of a slab in our DFT code, 2 runs (64 to 100 atoms): 67 to 153 s each on 16 vCPUs (Intel Xeon).", "potentials and band edges of a bulk crystal in our DFT code, in r²SCAN+rVV10, 2 runs (2 to 4 atoms): 5 to 7 s each on 16 vCPUs (AMD EPYC, Intel Xeon).", "search of a film's placings with the learned potential PET-MAD and D3 (164 atoms): 109 s on 16 vCPUs (AMD EPYC).", "r²SCAN+rVV10 relaxation of a slab in our DFT code (164 atoms): 196 s on 32 vCPUs (AMD EPYC).", "HSE06 band edges of InP, at listed points and over the zone, in our DFT code (2 atoms): 7 s on 16 vCPUs (AMD EPYC).", "HSE06 band edges of SnO, at listed points and over the zone, in our DFT code (4 atoms): 9 s on 16 vCPUs (AMD EPYC).", "HSE06 band edges of SnO over the zone, without and with spin–orbit coupling, each started from r²SCAN, in our DFT code (4 atoms): 87 s on 16 vCPUs (Intel Xeon)."]}